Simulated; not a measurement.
{"film": "amorphous In–Zn oxide (In:Zn = 5:1)", "defect": "one F in place of an O", "series": "F atoms in place of O in amorphous In–Zn oxide (In:Zn = 5:1), from site to site", "method": "Plane-wave PAW DFT in our DFT code, at the one k-point (¼, ¼, ¼) and at the film's own fixed lattice. r²SCAN found the structures, with the middle of a smooth cutoff at 330 eV in the searches and then at 540 eV. HSE06, DD-PBE0 and HISS are single points at those structures, at 510 eV. DD-PBE0 has 1/ε∞ = 0.244 of exact exchange, by the film's calculated ε∞, and HISS is a double range-separated hybrid. An even number of electrons was relaxed without spin, and then tested for a lower magnetic state in r²SCAN, but not in the hybrids. \"HSE06, relaxed\" is no single point, but has each structure converged again in HSE06. At each charge DFT relaxed starting structures about the site. Where a first round of those gave a form of the wanted sort, with an even number of electrons, a learned potential proposed more. The lowest form of that sort was taken, which needn't be the lowest in the cell. Where hops were searched, it then settled, step by step, into any lower minimum that it reaches with its charge kept, either over less than 0.2 eV or, if that minimum is no hop away, by a way no higher than its lowest hop. The film wasn't annealed about it. At +1 it's the ion F⁻ at the chosen O's site, or within 2.5 Å of it. At −1, r²SCAN searched for a form that traps two further electrons on metals, of which one lies within 4.2 Å of that site or of the ion. Where there is none, or the level (+1/−1) lies over the conduction edge, it's a shallow donor as far as this search shows, and any such trap is at most metastable. Its starts had the ion at or beside its site, so that form and level are for an ion that has had no time to diffuse away. Parting into a neutral vacancy and a distant ion is often lower, and is estimated apart, where both were calculated. That adds the vacancy's formation energy to that of the added ion that is its cell's lowest in r²SCAN, with no interaction or barrier. Charge 0 wasn't searched, since all three traps of one electron that we tested gave it to the band in a larger cell. A hop moves the defect by over 1.5 Å, or changes which anions are bonded to each other. It keeps its charge all the way, and in r²SCAN has a barrier back of at least 0.15 eV. Ways on which the charge leaves for a band weren't aimed at, and don't count. A move of under 2.5 Å counts only if the ion both loses a metal and gains one. Changing places with an O was hardly searched. A hop may only cross the void that it's in, and leaving that can take several times as much, so the lowest doesn't show how mobile it is. Its hops were aimed at places between the film's atoms. Most leave its own site vacant, though an O may move in. Those by way of a second vacancy, which may be far lower, weren't searched. A hop's barrier is r²SCAN's highest saddle over the start, with no zero-point energy or correction for images. Where it has several, those within 0.1 eV of that one were tested too, and some lower ones, as where its prefactor is large. Its rate adds the waiting time over any of them that lengthens the wait by a quarter or more in some method. An untested one may still be the slowest. A rate is along that one way, and counts no time in any minimum but the start. A hop's end may fall further. A single hop may be undone, so these aren't the activation energies of diffusion. Climbing-image nudged elastic bands (NEBs) ran towards the likeliest neighbouring minima. A saddle was sought at each hump, and any that converged was relaxed down both sides, until saddles, or NEBs with no hump, joined the two ends, or a few rounds had run. The lowest hops found are given, with each sort of end in turn. Rates are from harmonic transition-state theory with quantum modes and no thermal expansion, times Skodje and Truhlar's tunnelling factor for a parabolic barrier. A prefactor is one saddle's rate divided by exp(−barrier/kT), so it includes the zero-point energy, which the barrier leaves out. Every method's rate has r²SCAN's prefactor, in which any other mode within 15 cm⁻¹ of zero counts as 15. The modes are the whole cell's, at the lower cutoff. Structures and charges are r²SCAN's. A way that was still unjoined after a few rounds of NEBs was dropped, unless those put it under every joined hop, in which case more were run. In, Ga and Zn count as bonded to O, F or N within 2.65, 2.35 and 2.5 Å, and to Cl within 0.35 more. Two anions are bonded within 2.1 Å, or 2.3 with Cl. A metal's count of O leaves out an added O₂. Its bond to O is broken or made if it passes that length by 0.15 Å on both sides.", "film's_making": "The film is modelled by 7 cubic, periodic and stoichiometric cells of 174 atoms, with no surface and no hydrogen of their own. A learned potential cooled each from a melt, at 30 K/ps from 1,900 to 700 K, at no pressure. Most compositions were cooled more slowly, but those like this one then tend to crystallise. 1 more of this film's cells was dropped for beginning to crystallise. r²SCAN relaxed the cells to zero pressure, though a cube keeps a shear stress of about 1 GPa, and aged them: it put a vacancy (neutral, and +2) or a proton at each O, or a hydride beside each metal atom, relaxed, undid that and relaxed again, and kept any form that was over 0.04 eV lower with no O–O or metal–metal bond. A wider search can still find lower ones. A sputtered or ALD film isn't made so, and its structure may differ.", "known_errors": "At 14 sites of seven such defects in two compositions, r²SCAN's search was repeated with about twice the starts and paths. Two, of F and Cl in an O's place, found lower starts and hadn't ended. Of the others' 14 lowest barriers, eight stayed within 0.05 eV, and six fell, by 3 to 23%, so a lower hop is often missed. Converged again in cells four times as large, in r²SCAN at the lower cutoff, 13 barriers moved by 0.06 eV (root mean square; 4% of their mean), and one of them by about 20%. Another, which moves 26 atoms, didn't converge there. At the same structures, 94 r²SCAN barriers, none of them O₂'s, differed in VASP by 0.05 eV (root mean square; 4% of their mean), and the oxide ion's by 9%. Against the RPA at the same structures, 131 barriers of F, Cl, N₂ and the oxide ion differed by 8% in r²SCAN, 4% in HSE06, 5% in DD-PBE0 and 14% in HISS (root mean squares, over their mean of 1.3 eV). These defects' prefactors weren't tested, and nor was the harmonic approximation.", "lab_check": "We know of no measured barrier or rate that is surely this defect's, so these values are unchecked.", "cell": {"atoms": "In60 Zn12 O102", "side_Å": 13.3, "film's_density_g/cm³": 6.63}, "site": "cell 1, site 151 (In4Zn), an O that was chosen at random, apart from its cell's others", "charges": [{"charge": "+1", "start": {"it_is": "a fluoride ion", "its_anions": [{"atom": "F", "its_metals_(and_how_many_O_each_has)": "Zn at 2.21 Å (4 O), In at 2.36 Å (5 O), In at 2.43 Å (5 O), In at 2.62 Å (5 O)", "Bader_charge_e": -0.82}]}, "search": "18 relaxations at neighbouring places, 16 NEBs and 13 saddles, some of which may be the same", "hops": [{"hop": "F moves to another place", "its_move_Å": 3.65, "its_metals": {"kept": "none", "lost": "In3Zn", "gained": "In2"}, "from_its_site_at_the_start_and_the_end_Å": [0.1, 3.6], "an_O_ends_within_1_Å_of_where_it_was": false, "saddles_on_the_way": 3, "film's_change": {"furthest_move": "F by 3.65 Å", "move_over_0.5_Å": "1 F, 7 O and 4 In", "bonds_broken": "6 In–O and 1 Zn–O", "bonds_made": "5 In–O"}, "saddle": {"its_unstable_mode_moves_most": "F", "its_anions": [{"atom": "F", "its_metals_(and_how_many_O_each_has)": "Zn at 1.93 Å (3 O), In at 2.15 Å (4 O)", "Bader_charge_e": -0.81}], "atoms_within_3.5_Å_of_the_moving_F_xyz": "F 0.00 0.00 0.00; Zn 0.55 -0.40 -1.81; In -1.16 0.00 1.81; O 2.55 0.28 0.00; O -1.42 -0.79 -2.04; O 0.27 1.62 2.11; O -2.40 1.18 0.62; In -2.17 1.27 -1.48; O -1.84 -1.89 1.28; O 1.81 -1.85 -1.69; In 2.14 1.96 1.08; In -2.06 -2.36 -0.70; In 2.70 -1.87 0.27", "imaginary_wavenumber_cm⁻¹": 101}, "end": {"it_is": "a fluoride ion", "its_anions": [{"atom": "F", "its_metals_(and_how_many_O_each_has)": "In at 2.12 Å (4 O), In at 2.23 Å (5 O)", "Bader_charge_e": -0.81}]}, "end_over_the_start_eV": {"r²SCAN": 0.98, "HSE06": 1.09, "DD-PBE0": 1.09, "HISS": 1.28, "HSE06, relaxed": 1.09}, "barrier_eV": {"r²SCAN": 1.57, "HSE06": 1.64, "DD-PBE0": 1.63, "HISS": 1.77, "HSE06, relaxed": 1.58}, "barrier's_range_across_methods": {"eV": 0.2, "percent_of_their_mean": 12}, "zero-point_change_eV": -0.01, "rates": {"100 °C": {"prefactor_THz": 35.0, "log10_of_the_rate_per_second": {"r²SCAN": -7.6, "HSE06": -8.6, "DD-PBE0": -8.5, "HISS": -10.3, "HSE06, relaxed": -7.7}, "range_in_decades": 2.7}, "250 °C": {"prefactor_THz": 36.0, "log10_of_the_rate_per_second": {"r²SCAN": -1.5, "HSE06": -2.2, "DD-PBE0": -2.2, "HISS": -3.5, "HSE06, relaxed": -1.6}, "range_in_decades": 1.9}, "400 °C": {"prefactor_THz": 37.0, "log10_of_the_rate_per_second": {"r²SCAN": 1.8, "HSE06": 1.3, "DD-PBE0": 1.3, "HISS": 0.3, "HSE06, relaxed": 1.8}, "range_in_decades": 1.5}}}], "barriers_of_the_other_hops_that_were_found,_in_r²SCAN_at_the_lower_cutoff_eV": [1.92, 2.06, 2.14, 2.22, 2.69, 2.92], "notes": ["r²SCAN's search also met a minimum 0.12 eV under the start, with the defect 3.0 Å away and 2 of the atoms moved by over 0.5 Å."]}], "note_on_the_runs": "A run of rough relaxations has up to four, with the time of all and the steps of the longest.", "run_times": ["rough r²SCAN relaxations of a search, in our DFT code, 5 runs (174 atoms): 411 to 982 s each on 4 vCPUs (AMD EPYC, Intel Xeon).", "rough r²SCAN bands, with their saddles and descents, in our DFT code, 16 runs (174 atoms): 221 to 10,266 s each on 4 vCPUs (AMD EPYC, Intel Xeon).", "r²SCAN saddle search and single point, in our DFT code (174 atoms): 539 s on 8 vCPUs (Intel Xeon).", "single points in HSE06, DD-PBE0, HISS, with the search for lower states, in our DFT code, 2 runs (174 atoms): 39 to 47 s each on one H100.", "HSE06 saddle search and single point, in our DFT code (174 atoms): 50 s on one H100.", "r²SCAN relaxation and single point, in our DFT code (174 atoms): 424 s on 8 vCPUs (Intel Xeon).", "HSE06 relaxation and single point, in our DFT code (174 atoms): 23 s on one H100.", "the whole cell's rough r²SCAN force constants, by finite differences, in our DFT code, 2 runs (174 atoms): 223 to 224 s each on one H100."]}